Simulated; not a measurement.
{"series": "Ideal strengths of D0₂₂ VAl3", "what_changes": "the load", "about": "These values are gathered from the members' own records, and the series may have further members that aren't given here. A pair of members is compared in the methods that have both. The methods disagree on it if two put it in opposite orders, each by more than any stated margin, and it's otherwise too close to tell if one is within that margin. Signs are counted likewise. A percentage is null where the mean size is within the margin. Agreement between methods doesn't show that they're right.", "quantities": [{"quantity": "the peak stress, in GPa", "methods_and_checks": [{"for": ["tension along [0 0 1]", "tension along [1 0 0]", "tension along [1 1 0]"], "about": "The ideal strength is the first peak of the true stress against the engineering strain, along a path that keeps the cell's periodicity and the symmetry that the load leaves. It is an upper bound for a crystal with no defects, and real ones usually fail far below it. Each functional followed its own path in VASP 6.6.1 (a patched build). On the cases calculated so far, the main method missed its check against published measurements, most of them taken from abstracts or at second hand: the limit in tension should be at least the strength of the best whiskers, nanowires and sheets, and was 2.4 times that at the median of 31 axes. But it was over 10% below in 5, mostly fcc metals along [1 1 0], whose measurements are themselves doubtful. Over all, the order was right in 84% of the pairs whose measurements differ by over 30%."}, {"for": ["shear on (0 0 1) along [0 1 0]", "shear on (0 0 1) along [1 1 0]", "shear on (0 1 0) along [1 0 0]"], "about": "The ideal strength is the first peak of the true stress against the engineering strain, along a path that keeps the cell's periodicity and the symmetry that the load leaves. It is an upper bound for a crystal with no defects, and real ones usually fail far below it. Each functional followed its own path in VASP 6.6.1 (a patched build). On the cases calculated so far, the main method missed its check against published measurements, most of them taken from abstracts or at second hand: a crystal's lowest limit in shear differed from the stress at an indenter's first pop-in by 38% (1.9 GPa) at the median of 22 crystals, and was the higher in 12, and the order was right in 83% of the pairs whose measurements differ by over 30%."}], "members": [{"member": "tension along [0 0 1]", "note": "In r²SCAN the path becomes unstable at about 17.3% strain and 29.9 GPa, which is 91% of its highest stress, by a long elastic wave that runs along about (0.7, -0.7, 0) in x, y and z and moves the atoms along (0.7, 0.7, 0). Beyond that the crystal would leave this path. It may fail there, or turn into a less symmetric form that carries more, which wasn't followed. At the highest stress, r²SCAN has a state with moments of up to 0.77 μB that is 5.8 meV an atom lower. On the same structure its stress is about 30.9 GPa, against 32.9 without spin.", "r2SCAN": 32.9, "PBEsol": 31.0, "RPBE": 27.6}, {"member": "tension along [1 0 0]", "note": "In r²SCAN the path becomes unstable at about 13.6% strain and 21.4 GPa, which is 98% of its highest stress, by a soft phonon at q = (0.5, 0.5, 0). Beyond that the crystal would leave this path. It may fail there, or turn into a less symmetric form that carries more, which wasn't followed. At the highest stress, r²SCAN has a state with moments of up to 1.22 μB that is 15.8 meV an atom lower. On the same structure its stress is about 12.4 GPa, against 22.0 without spin.", "r2SCAN": 22.0, "PBEsol": 18.4, "RPBE": 17.8}, {"member": "tension along [1 1 0]", "r2SCAN": 25.5, "PBEsol": 24.1, "RPBE": 21.5}, {"member": "shear on (0 0 1) along [0 1 0]", "note": "In r²SCAN the path becomes unstable at about 21.1% strain and 18.7 GPa, which is 95% of its highest stress, by a soft phonon at q = (0.5, 0.5, 0). Beyond that the crystal would leave this path. It may fail there, or turn into a less symmetric form that carries more, which wasn't followed.", "r2SCAN": 19.8, "PBEsol": 17.5, "RPBE": 15.9}, {"member": "shear on (0 0 1) along [1 1 0]", "note": "In r²SCAN the path becomes unstable at about 19.1% strain and 17.7 GPa, which is 96% of its highest stress, by a soft phonon at q = (0.5, -0.5, 0). Beyond that the crystal would leave this path. It may fail there, or turn into a less symmetric form that carries more, which wasn't followed. At the highest stress, r²SCAN has a state with moments of up to 0.19 μB that is 0.9 meV an atom lower. On the same structure its stress is about 18.1 GPa, against 18.5 without spin.", "r2SCAN": 18.5, "PBEsol": 16.9, "RPBE": 15.1}, {"member": "shear on (0 1 0) along [1 0 0]", "r2SCAN": 25.1, "PBEsol": 23.5, "RPBE": 20.9}], "agreement": {"margin": 0.2, "all methods": {"on_each_member's_sign": {"agree": 6, "disagree": 0}, "on_each_pair's_order": {"agree": 15, "disagree": 0}}, "PBEsol against r2SCAN": {"on_each_member's_sign": {"agree": 6, "disagree": 0}, "on_each_pair's_order": {"agree": 15, "disagree": 0}, "mean_difference": -2.07, "mean_absolute_difference_as_percent_of_the_mean_size": 8.6, "mean_absolute_difference_in_changes_between_members_as_percent_of_their_mean_size": 14.5}, "RPBE against r2SCAN": {"on_each_member's_sign": {"agree": 6, "disagree": 0}, "on_each_pair's_order": {"agree": 15, "disagree": 0}, "mean_difference": -4.17, "mean_absolute_difference_as_percent_of_the_mean_size": 17.4, "mean_absolute_difference_in_changes_between_members_as_percent_of_their_mean_size": 11.5}}}, {"quantity": "the strain at the peak, in per cent", "methods_and_checks": [{"for": ["tension along [0 0 1]", "tension along [1 0 0]", "tension along [1 1 0]"], "about": "The ideal strength is the first peak of the true stress against the engineering strain, along a path that keeps the cell's periodicity and the symmetry that the load leaves. It is an upper bound for a crystal with no defects, and real ones usually fail far below it. Each functional followed its own path in VASP 6.6.1 (a patched build). On the cases calculated so far, the main method missed its check against published measurements, most of them taken from abstracts or at second hand: the limit in tension should be at least the strength of the best whiskers, nanowires and sheets, and was 2.4 times that at the median of 31 axes. But it was over 10% below in 5, mostly fcc metals along [1 1 0], whose measurements are themselves doubtful. Over all, the order was right in 84% of the pairs whose measurements differ by over 30%."}, {"for": ["shear on (0 0 1) along [0 1 0]", "shear on (0 0 1) along [1 1 0]", "shear on (0 1 0) along [1 0 0]"], "about": "The ideal strength is the first peak of the true stress against the engineering strain, along a path that keeps the cell's periodicity and the symmetry that the load leaves. It is an upper bound for a crystal with no defects, and real ones usually fail far below it. Each functional followed its own path in VASP 6.6.1 (a patched build). On the cases calculated so far, the main method missed its check against published measurements, most of them taken from abstracts or at second hand: a crystal's lowest limit in shear differed from the stress at an indenter's first pop-in by 38% (1.9 GPa) at the median of 22 crystals, and was the higher in 12, and the order was right in 83% of the pairs whose measurements differ by over 30%."}], "members": [{"member": "tension along [0 0 1]", "note": "In r²SCAN the path becomes unstable at about 17.3% strain and 29.9 GPa, which is 91% of its highest stress, by a long elastic wave that runs along about (0.7, -0.7, 0) in x, y and z and moves the atoms along (0.7, 0.7, 0). Beyond that the crystal would leave this path. It may fail there, or turn into a less symmetric form that carries more, which wasn't followed. At the highest stress, r²SCAN has a state with moments of up to 0.77 μB that is 5.8 meV an atom lower. On the same structure its stress is about 30.9 GPa, against 32.9 without spin.", "r2SCAN": 25.0, "PBEsol": 25.0, "RPBE": 25.0}, {"member": "tension along [1 0 0]", "note": "In r²SCAN the path becomes unstable at about 13.6% strain and 21.4 GPa, which is 98% of its highest stress, by a soft phonon at q = (0.5, 0.5, 0). Beyond that the crystal would leave this path. It may fail there, or turn into a less symmetric form that carries more, which wasn't followed. At the highest stress, r²SCAN has a state with moments of up to 1.22 μB that is 15.8 meV an atom lower. On the same structure its stress is about 12.4 GPa, against 22.0 without spin.", "r2SCAN": 15.0, "PBEsol": 13.8, "RPBE": 13.8}, {"member": "tension along [1 1 0]", "r2SCAN": 17.5, "PBEsol": 17.5, "RPBE": 17.5}, {"member": "shear on (0 0 1) along [0 1 0]", "note": "In r²SCAN the path becomes unstable at about 21.1% strain and 18.7 GPa, which is 95% of its highest stress, by a soft phonon at q = (0.5, 0.5, 0). Beyond that the crystal would leave this path. It may fail there, or turn into a less symmetric form that carries more, which wasn't followed.", "r2SCAN": 26.8, "PBEsol": 26.3, "RPBE": 26.4}, {"member": "shear on (0 0 1) along [1 1 0]", "note": "In r²SCAN the path becomes unstable at about 19.1% strain and 17.7 GPa, which is 96% of its highest stress, by a soft phonon at q = (0.5, -0.5, 0). Beyond that the crystal would leave this path. It may fail there, or turn into a less symmetric form that carries more, which wasn't followed. At the highest stress, r²SCAN has a state with moments of up to 0.19 μB that is 0.9 meV an atom lower. On the same structure its stress is about 18.1 GPa, against 18.5 without spin.", "r2SCAN": 24.5, "PBEsol": 24.5, "RPBE": 24.5}, {"member": "shear on (0 1 0) along [1 0 0]", "r2SCAN": 24.5, "PBEsol": 24.5, "RPBE": 24.5}], "agreement": {"margin": 2.0, "all methods": {"on_each_member's_sign": {"agree": 6, "disagree": 0}, "on_each_pair's_order": {"agree": 9, "disagree": 0, "too_close_to_tell": 6}}, "PBEsol against r2SCAN": {"on_each_member's_sign": {"agree": 6, "disagree": 0}, "on_each_pair's_order": {"agree": 9, "disagree": 0, "too_close_to_tell": 6}, "mean_difference": -0.283, "mean_absolute_difference_as_percent_of_the_mean_size": 1.3, "mean_absolute_difference_in_changes_between_members_as_percent_of_their_mean_size": 9.2}, "RPBE against r2SCAN": {"on_each_member's_sign": {"agree": 6, "disagree": 0}, "on_each_pair's_order": {"agree": 9, "disagree": 0, "too_close_to_tell": 6}, "mean_difference": -0.267, "mean_absolute_difference_as_percent_of_the_mean_size": 1.2, "mean_absolute_difference_in_changes_between_members_as_percent_of_their_mean_size": 8.8}}}]}